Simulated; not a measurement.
{"what": "One Ar atom of 50 eV hits a rearranged form of amorphous Al₂O₃ with F, along the normal, as an ion from a plasma would", "aimed_at": "point 1 of an evenly scattered sequence", "series": "Other records change one of the energy, the projectile, the angle, the aim and the surface.", "method": "Born–Oppenheimer dynamics on r²SCAN forces from plane-wave PAW DFT in VASP, at a cutoff of 400 eV, with the PAW files Al_GW, O_GW_new, H_GW, F_GW_new and Ar_GW, the Γ point, Gaussian smearing of 0.08 eV and no dipole correction. Our script moved the atoms by velocity Verlet, with a varying time step. The slab was relaxed in r²SCAN, to forces of 0.04 eV/Å, and starts at rest, with no thermal or zero-point motion. The Ar arrives as a neutral atom with 50 eV far from the surface, and stands for an ion that has been neutralised on its way in. The atoms at the slab's back are on weak springs, with friction and a mass of at least 16 daltons, so that they take up the shock as a deep solid would. Atoms over 6.0 Å to the side of the first contact have a weaker friction, which takes up what would have spread sideways, unless the projectile has touched them or they're off their sites. Spin-polarised states are tried as atoms come loose. They're also tried every 70 steps while a bond is broken. From 76 fs on, up to 32 more trials come every four steps while a recoil of B, C, N, O, S, Se, Mo or W that has been torn from its bonds has no moment, or has come back with a high spin (when a lower one is tried), and up to 20 of them every ten steps while a bond is broken and there's no spin. A torn recoil counts as loose. If a trial's state is lower, and the atom or group that gains the moment is loose, that gets the difference back as motion, having been pulled back by too high a state. Otherwise the difference is lost. Whatever comes clear of the slab is taken out of the cell, and its energy is corrected for the rest of its way by calculating it and the slab apart. The run ends 60 fs after the last atom had 1 eV or was on its way out, or at a limit of time or steps. It goes on for up to 510 fs after the hardest collision while a halogen, or a projectile heavier than He, is driven in and most of the energy is potential, since it may then rebound. If a bond has changed, an atom other than H is over 2 Å from its place, or the slab has gained or lost an atom, it's then relaxed with its back held, which is a sudden quench.", "surface": "The slab was cut from a glass that the learned potential PET-MAD-S 1.6 quenched from the melt, and that r²SCAN+rVV10 relaxed to zero stress. Its lower part is held, and carries three split water molecules. That potential placed the water, and annealed the slab, and r²SCAN+rVV10 then chose among several forms. The top's F atoms took the places of the hydroxyls from four split water molecules. This is one patch of 1.1 nm² of one glass, whose sites differ from each other and from other patches'. All that, and any count in its name, describes the surface as it was first made. A further search with nothing added, on learned potentials and then in DFT, found a rearranged form, which is the start here. Its energy against the first, in eV a cell, is -1.16 in r²SCAN+rVV10, -1.45 in RPBE and -1.20 in rev-vdW-DF2. Back bonds broken: 5 Al–O and 3 Al–F. New ones: 3 Al–F and 3 Al–O. Some F has gone into the slab, down to 3.6 Å under its top cation. A real surface needn't have this form. For this impact it was repeated sideways, to 2 times the area. The cell is Al₇₂O₁₀₆F₁₆H₁₂, over 222 Å², and 11.4 Å thick. Here only 60 atoms count as its back, and the rest are free.", "known_errors": "This is one trajectory, and no yield or mean. The first collision changes smoothly with the aim and the energy, but what leaves and what damage stays can change wholly with a shift of a few tenths of an Å, as a real surface's vibrations would bring. The surface is undamaged, where one under a plasma is soon disordered. The electrons stay in their ground state, so an ion's neutralisation energy and any heating of the electrons are left out. Along the part of its path that lies no more than 1 Å outside the slab, Lindhard and Scharff's formula puts the projectile's loss to them at 2.6 eV (5% of its energy), which is only a rough guide for so slow an atom, and ignores the slab's gap, which should lessen it. The usual cells' sizes and frictions were tested with the learned potential NEP89 and a ZBL repulsion, on 780 impacts of Ar at 25 to 75 eV on 13 surfaces, against cells of about 800 to 1,500 atoms, which for the amorphous ones were wider but no deeper. The projectile's fate was the same in 97%, and the energy that it kept differed by a mean 0.4% of the impact's. Where either cell lost an atom off its top, both lost as many in about 70%. The counts of broken bonds differed by 28% of their mean. This sort of impact hasn't been checked against measurements.", "depths": "Depths count down from the host's top, which is the highest atom of its own elements in the slab at rest, outside any loose molecule, and are negative above that. Bonds are judged by distance.", "first_atoms_near_the_line_of_flight_in_r²SCAN": [{"atom": "F", "depth_Å": -0.71, "off_the_line_by_Å": 1.32, "bonded_to": "1 Al", "its_shortest_bond_Å": 1.65, "Bader_charge_e": -0.85}, {"atom": "Al", "depth_Å": 0.52, "off_the_line_by_Å": 1.45, "bonded_to": "3 O and 1 F", "its_shortest_bond_Å": 1.65, "Bader_charge_e": 2.49}, {"atom": "O", "depth_Å": 1.28, "off_the_line_by_Å": 0.58, "bonded_to": "3 Al", "its_shortest_bond_Å": 1.79, "Bader_charge_e": -1.66}, {"atom": "Al", "depth_Å": 2.06, "off_the_line_by_Å": 1.29, "bonded_to": "4 O", "its_shortest_bond_Å": 1.77, "Bader_charge_e": 2.49}], "the_hardest_collision": {"about": "The step with the greatest force on the projectile, before anything had left. Its potential energy counts from the slab at rest and the projectile far away, and is a single point in each method on r²SCAN's structures.", "fs": 27.4, "depth_Å": 0.06, "nearest_atom": "O", "distance_Å": 1.54, "r²SCAN_force_eV_per_Å": 32.3, "the_projectile's_kinetic_energy_eV": 21.81, "potential_energy_eV": {"r²SCAN": 14.76, "r²SCAN+rVV10": 14.57, "PBEsol": 13.96, "RPBE": 15.24, "HSE06": 14.84}, "the_methods'_spread": "1.28 eV, which is 3% of the impact's energy"}, "afterwards": {"about": "The slab was relaxed in r²SCAN to forces of 0.04 eV/Å, which can leave a few tenths of an eV of strain. The lasting energy is that of this slab over the untouched slab's and the free projectile's. The other methods' are single points on r²SCAN's structures.", "lasting_energy_eV (negative is downhill)": {"r²SCAN": 5.41, "r²SCAN+rVV10": 5.11, "PBEsol": 4.84, "RPBE": 6.25}, "methods_on_its_sign": "they agree", "starting_places_with_no_like_atom_within_1_Å": "1 Al and 1 F", "the_projectile's_place": "-2.77 -1.20 -4.35", "the_furthest_moves_of_over_1_Å": ["F from 1.31 0.20 0.71 to 5.23 2.99 -0.73", "Al from 0.83 1.19 -0.52 to 0.85 1.35 -1.51"]}, "starting_structure": {"about": "36 atoms at and beneath the first contact, relaxed in r²SCAN. All places are in Cartesian Å, with x and y from the aim, and z from the host's top. The line of flight crosses x = y = 0 at z = 3.35.", "cell": [[10.29, 10.699, 0.0], [-10.437, 10.699, 0.0], [0.0, 0.0, 25.4]], "r²SCAN_gap_on_these_k-points_eV": 4.71, "atoms": ["F 2.78 3.52 1.32", "F -2.03 4.03 1.28", "F 1.31 0.20 0.71", "O 0.20 2.82 0.00", "Al 1.85 3.52 -0.03", "F 1.88 -3.05 -0.18", "Al -1.27 3.82 -0.18", "Al 0.83 1.19 -0.52", "O -0.89 -5.21 -0.84", "O -3.38 0.00 -0.87", "F 4.48 -1.76 -0.88", "Al 0.64 -4.19 -0.97", "O 2.32 2.09 -1.09", "O -3.52 -3.07 -1.13", "O -0.54 -2.79 -1.28", "O -2.20 2.72 -1.27", "O -0.52 0.25 -1.28", "Al -4.17 -1.42 -1.35", "Al -2.14 0.96 -1.58", "Al -1.95 -3.92 -1.60", "Al 2.96 -2.70 -1.61", "O 1.78 -1.16 -2.01", "Al 0.00 -1.29 -2.06", "Al 3.75 2.17 -2.23", "O 4.21 0.45 -2.45", "O 1.64 -3.84 -2.53", "F 1.19 4.17 -2.94", "O -4.27 -1.19 -3.12", "Al 3.00 -0.57 -3.15", "O 3.62 -2.26 -3.32", "O -2.57 0.87 -3.34", "O 0.15 1.45 -3.55", "O -0.71 -1.29 -3.73", "O 2.84 2.32 -3.78", "Al 1.13 2.76 -3.98", "Al -1.06 0.47 -4.27"]}, "run_times": ["r²SCAN relaxation in VASP (206 atoms): 4,001 s on 32 vCPUs (AMD EPYC).", "single points of a free atom or molecule in VASP, in several spin states (r²SCAN) (1 atoms): 32 s on 16 vCPUs (AMD EPYC).", "a leg of a r²SCAN trajectory in VASP, 7 runs (207 atoms): 5,020 to 13,686 s each on 32 vCPUs (AMD EPYC, Intel Xeon).", "r²SCAN relaxation in VASP, after an impact (207 atoms): 5,881 s on 32 vCPUs (AMD EPYC).", "single points in VASP (r²SCAN, r²SCAN+rVV10, PBEsol, RPBE), 3 runs (206 to 207 atoms): 619 to 784 s each on 32 vCPUs (AMD EPYC, Intel Xeon).", "single points of a free atom or molecule in VASP, in several spin states (r²SCAN, r²SCAN+rVV10, PBEsol, RPBE) (1 atoms): 54 s on 16 vCPUs (AMD EPYC).", "r²SCAN single point in VASP, with Bader's charges by critic2 (206 atoms): 301 s on 32 vCPUs (AMD EPYC).", "single points in VASP (r²SCAN, HSE06), 2 runs (206 to 207 atoms): 2,150 to 2,192 s each on 32 vCPUs (AMD EPYC).", "single points of a free atom or molecule in VASP, in several spin states (r²SCAN, HSE06) (1 atoms): 52 s on 16 vCPUs (AMD EPYC)."]}